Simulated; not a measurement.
{"material": "amorphous Si₇₈Al₁₂Ti₁₀ oxide", "family": "silicate, aluminate and oxynitride glasses", "design": {"Al": 12, "Mg": 0, "Sr": 0, "La": 0, "Y": 0, "Sc": 0, "Ta": 0, "Ti": 10, "nitrogen": 0}, "nominal_atomic_percent": {"Si": 26.53, "Al": 4.08, "Ti": 3.4, "O": 65.99}, "method": "One small cell of this glass, which a learned potential quenched from the melt. r²SCAN in the DFT code relaxed the atoms without spin, in a cell whose volume the potential had set, and HSE06 was run on the result. A gap lies between a cell's highest filled and lowest empty levels at Γ, so tail and defect states count. The formation energy is from the elements' crystals and O₂ and N₂ molecules, with no correction. The quench is many orders of magnitude faster than any real melt's, and the glass has no hydrogen or pores, so a deposited film may be denser or lighter. This composition may crystallise or unmix when it is really melted.", "check_against_measurements": "None of these values has been checked against measurements.", "atoms_in_the_cell": {"Al": 2, "O": 51, "Si": 21, "Ti": 3}, "shows_crystalline_order": false, "formation_energy_ev_per_atom": -2.957, "r2scan_gap_ev": 3.693, "hse06_gap_ev": 5.048, "relaxation": {"converged": true, "steps": 15, "energy_change_ev": -0.281, "largest_force_left_ev_per_angstrom": 0.05}, "structure_from_the_learned_potential": {"cubic_cell_side_angstrom": 10.562, "positions_angstrom": {"Al": [[8.673, 4.976, 4.58], [1.575, 4.97, 10.453]], "O": [[4.564, 6.545, 8.136], [8.029, 3.72, 3.507], [5.755, 9.777, 2.48], [6.989, 0.562, 4.489], [4.049, 7.656, 2.517], [2.44, 2.425, 2.59], [4.599, 5.663, 0.76], [1.578, 5.078, 8.769], [5.61, 8.127, 4.511], [2.464, 0.967, 5.795], [3.749, 7.973, 10.548], [1.678, 6.944, 3.861], [2.119, 6.156, 1.01], [8.347, 4.435, 6.192], [6.371, 3.821, 0.697], [4.189, 2.175, 4.441], [1.711, 0.814, 8.273], [7.236, 1.346, 1.98], [8.359, 9.712, 2.81], [8.252, 3.377, 8.604], [10.366, 5.105, 4.218], [6.329, 8.387, 9.543], [3.821, 3.009, 0.426], [8.916, 3.798, 0.709], [4.63, 3.963, 2.724], [7.597, 6.329, 4.299], [0.027, 0.683, 6.23], [2.128, 0.818, 0.631], [1.418, 9.283, 9.854], [8.682, 8.41, 8.476], [7.394, 10.218, 6.99], [7.907, 6.193, 9.755], [3.565, 4.353, 7.134], [5.35, 5.819, 5.708], [3.773, 9.974, 4.092], [1.162, 9.06, 7.157], [1.259, 3.077, 6.977], [5.035, 0.449, 6.18], [7.082, 7.619, 6.565], [6.975, 2.189, 6.583], [2.48, 4.431, 4.206], [3.539, 9.409, 8.242], [6.126, 4.402, 7.772], [9.375, 8.858, 5.985], [10.289, 10.181, 1.08], [1.447, 5.63, 6.211], [0.844, 9.357, 4.464], [8.446, 8.338, 0.561], [1.263, 3.392, 0.439], [10.193, 7.938, 2.507], [1.865, 9.058, 2.013]], "Si": [[7.452, 3.593, 7.177], [2.366, 2.37, 0.977], [6.624, 0.721, 6.061], [1.945, 4.539, 7.298], [7.057, 0.061, 2.958], [1.958, 9.764, 8.399], [4.888, 5.286, 7.169], [4.742, 8.853, 3.371], [3.397, 3.281, 3.568], [3.869, 0.708, 5.09], [1.341, 1.477, 6.83], [1.296, 5.521, 4.585], [1.316, 9.979, 0.763], [9.304, 9.037, 1.713], [1.042, 8.3, 3.242], [8.126, 8.773, 6.993], [4.805, 4.114, 1.13], [3.568, 6.893, 1.161], [7.838, 7.836, 9.734], [0.227, 9.63, 5.938], [6.448, 6.939, 5.213]], "Ti": [[7.761, 3.076, 1.942], [7.819, 4.413, 9.995], [4.605, 8.136, 9.003]]}}, "structure_relaxed_by_dft": {"cubic_cell_side_angstrom": 10.562, "positions_angstrom": {"Al": [[8.712, 5.009, 4.49], [1.84, 4.785, 10.481]], "O": [[4.653, 6.49, 8.193], [7.964, 3.838, 3.362], [5.771, 9.776, 2.492], [7.027, 0.504, 4.513], [4.038, 7.704, 2.535], [2.391, 2.438, 2.616], [4.754, 5.768, 0.858], [1.78, 4.982, 8.795], [5.635, 8.119, 4.534], [2.479, 0.888, 5.824], [3.765, 7.985, 10.54], [1.691, 6.986, 3.909], [2.242, 6.085, 1.012], [8.35, 4.437, 6.09], [6.129, 3.664, 0.481], [4.167, 2.17, 4.461], [1.784, 0.819, 8.302], [7.231, 1.347, 2.007], [8.358, 9.676, 2.806], [8.35, 3.387, 8.526], [10.43, 5.092, 4.211], [6.333, 8.46, 9.541], [3.363, 3.464, 0.365], [8.615, 3.824, 0.61], [4.653, 3.814, 2.627], [7.684, 6.413, 4.3], [0.047, 0.703, 6.294], [1.953, 0.895, 0.658], [1.489, 9.303, 9.876], [8.697, 8.404, 8.53], [7.401, 10.222, 7.048], [7.725, 6.168, 9.67], [3.68, 4.32, 7.078], [5.478, 5.796, 5.745], [3.81, 9.977, 4.12], [1.183, 9.082, 7.184], [1.355, 3.063, 6.95], [5.061, 0.464, 6.202], [7.116, 7.636, 6.597], [7.012, 2.19, 6.534], [2.566, 4.487, 4.164], [3.576, 9.36, 8.223], [6.227, 4.379, 7.83], [9.391, 8.882, 6.034], [10.224, 10.076, 1.019], [1.523, 5.601, 6.22], [0.823, 9.383, 4.493], [8.416, 8.179, 0.607], [0.928, 3.434, 0.543], [10.187, 7.908, 2.56], [1.821, 9.1, 2.04]], "Si": [[7.535, 3.583, 7.119], [2.066, 2.447, 1.049], [6.654, 0.701, 6.075], [2.061, 4.507, 7.29], [7.078, 0.052, 2.968], [2.013, 9.763, 8.409], [4.986, 5.265, 7.189], [4.776, 8.865, 3.402], [3.412, 3.267, 3.558], [3.89, 0.7, 5.122], [1.388, 1.463, 6.861], [1.35, 5.531, 4.594], [1.261, 9.981, 0.767], [9.275, 8.946, 1.72], [1.023, 8.321, 3.279], [8.149, 8.787, 7.051], [4.697, 4.182, 1.062], [3.619, 6.924, 1.174], [7.798, 7.799, 9.738], [0.239, 9.655, 5.979], [6.522, 6.958, 5.232]], "Ti": [[7.519, 3.123, 1.879], [7.59, 4.379, 9.819], [4.641, 8.109, 9.002]]}}, "run_times": ["a learned potential's quench at 7 K/ps in LAMMPS, 4 melts to a run, 4 runs (400 atoms): 3,685 to 3,725 s each on 4 vCPUs (AMD EPYC).", "a learned potential's quench of 6 small cells in LAMMPS (79 atoms): 192 s on 4 vCPUs (AMD EPYC).", "r²SCAN relaxation, 6 runs (77 to 82 atoms): 52 to 97 s each on 16 vCPUs (AMD EPYC, Intel Xeon).", "r²SCAN single point, 6 runs (77 to 82 atoms): 8 to 22 s each on 16 vCPUs (Intel Xeon).", "HSE06 single point, 6 runs (77 to 82 atoms): 13 to 33 s each on 16 vCPUs (AMD EPYC, Intel Xeon)."]}